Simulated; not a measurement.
{"material": "I4/mmm La₂O₂Te(103) on F-43m CdS(110)", "family": "junctions of semiconductors and insulators", "design": {"substrate": "CdS F-43m", "film": "La2O2Te", "fit": 1}, "method": "One abrupt interface between two stoichiometric slabs in vacuum, at 0 K, with the film strained to the substrate. Indices are on the axes of each space group's standard setting. Each crystal was relaxed beforehand in r²SCAN+rVV10 in VASP. The learned potential PET-MAD ranked its faces and endings, and with D3 chose the arrangement, and but for magnetic metals and some other magnets set the film's thinning and inner displacements and each slab's far face, which DFT holds as they are. r²SCAN+rVV10 in our DFT code (PAW, 480 eV, dipole correction) relaxed up to 6 Å on each side of the interface, and the same atoms of each slab alone, for up to three pairs of endings. The values are those of the pair with the highest work of separation less the cost of its two cuts, which is the potential's less what the bare slabs gain in DFT. Band edges are those of the unstrained bulk crystals in HSE06, plus any spin–orbit shift from r²SCAN in VASP, lined up by the atoms' potentials in each slab's middle, and followed to the interface along any field there.", "check_against_measurements": {"summary": "The valence offsets were compared with published measurements on 103 pairs, whatever face was measured, and the conduction offsets on 40, many of them derived from measured gaps. They were 0.91 and 0.93 eV off (root mean square). Half of the valence offsets were within 0.38 eV, but 19 missed by over 1 eV, and the worst by 3.9 eV. Sorted afterwards, those with a face that is said to be made neutral by a partly filled plane, or with a warning of a field, did no better than predicting no change, and those with a gap of over 6 eV were about 1.2 eV off. The work and the dipole are unchecked. About a fifth of the library was added after this comparison: most of its magnets, ordered alloys and semimetals, every crystal of over 24 atoms, and those with Pr, Nd or a noble gas.", "properties": {"valence offset": {"bar": "missed, with a mean error in a change of 0.92 eV, against a bar of 0.35 and 1.76 for predicting no change", "least_change_taken_as_resolved": "0.95 eV"}, "conduction offset": {"bar": "missed, with a mean error in a change of 0.70 eV, against a bar of 0.35 and 1.42 for predicting no change", "least_change_taken_as_resolved": "0.95 eV"}}}, "known_limit": "Our DFT code often warns that a k-mesh, which is shifted off Γ, lacks the crystal's symmetry. For 107 bulk crystals with that warning, the HSE06 gaps were within 0.1 eV of VASP's. Its effect on the slabs is untested.", "warnings": ["Nothing tests how far the two crystals would react in time, or whether this interface could be grown. Other faces, endings or oxygen contents can give very different values."], "substrate": {"formula": "CdS", "space_group": "F-43m", "lattice_lengths_A": [5.862, 5.862, 5.862], "face": "(110)", "cells_in_the_ending": 1, "outer_planes_before_relaxing": "CdS, CdS at 2.1 Å", "on_the_relaxed_bare_face": "each element's outermost atom lies at a depth of 0.0 Å for S and 0.7 Å for Cd", "hse06_gap_eV": 2.11, "r2scan_rvv10_gap_without_spin_orbit_coupling_eV": 1.5, "spin_orbit_coupling_included": true, "bare_ionisation_energy_eV": 6.7, "bare_electron_affinity_eV": 4.59}, "film": {"formula": "La2O2Te", "space_group": "I4/mmm", "lattice_lengths_A": [4.113, 4.113, 13.07], "face": "(103)", "cells_in_the_ending": 1, "outer_planes_before_relaxing": "O, La₂Te at 0.7 Å, O at 1.5 Å, O at 3.0 Å", "on_the_relaxed_bare_face": "each element's outermost atom lies at a depth of 0.0 Å for O, 0.7 Å for La and 0.7 Å for Te", "note": "The lattice lengths are the unstrained crystal's, and the bare levels the strained film's.", "hse06_gap_eV": 2.62, "r2scan_rvv10_gap_without_spin_orbit_coupling_eV": 2.46, "spin_orbit_coupling_included": true, "bare_ionisation_energy_eV": 4.28, "bare_electron_affinity_eV": 1.66}, "fit": "2 cells of La₂O₂Te(103) on 3 of CdS(110), with [010] along [1-10], in 72.9 Å² and 136 atoms; the film is strained by +0.8% and −2.2% in the plane and +0.9% along its normal", "values": {"valence_offset_eV": 1.1, "conduction_offset_eV": 1.61, "work_of_separation_J_per_m2": 0.7, "shortest_distance_across_A": 2.26, "interface_dipole_eV": -1.32, "alignment": "staggered (type II), with the lower conduction edge in CdS and the higher valence edge in La₂O₂Te"}, "standard_errors": {}, "definitions": {"valence_offset_eV": "The film's valence edge less the substrate's.", "conduction_offset_eV": "The film's conduction edge less the substrate's.", "work_of_separation_J_per_m2": "The energy to part the interface into two relaxed slabs, with the film still strained.", "shortest_distance_across_A": "The shortest distance between an atom of the substrate and one of the film.", "interface_dipole_eV": "How far joining raises the film's levels against the substrate's, from where a common vacuum level puts them."}, "search": ["the learned potential PET-MAD, with D3's dispersion, relaxed 32 placings, and has a work of separation of 0.72 J/m² for this one", "CdS ends, before relaxing and in one cell of its face, in CdS, CdS at 2.1 Å", "La₂O₂Te ends, before relaxing and in one cell of its face, in O, La₂Te at 0.7 Å, O at 1.5 Å, O at 3.0 Å"], "other_endings": [], "bonding": "shortest distance across 2.26 Å (O–Cd, the film's atom first); contacts within 1.17 times their covalent radii and 0.7 Å of both atoms' shortest: O–Cd 1.4 per nm² at 2.26 Å, Te–Cd 2.7 per nm² at 2.91–2.99 Å, La–S 5.5 per nm² at 2.95–3.43 Å, La–Cd 1.4 per nm² at 3.63 Å", "structure": {"cell_A": [[4.145, 0.0, 0.0], [0.0, 17.586, 0.0], [0.0, 0.0, 56.0]], "symbols": "Cd S Cd S Cd S Cd S Cd S Cd S Cd S Cd S Cd S Cd S Cd S Cd S Cd S Cd S Cd S Cd S Cd S Cd S Cd S Cd S Cd S Cd S Cd S Cd S Cd S Cd S Cd S Cd S Cd S Cd S Cd S Cd S Cd S O La Te La O O La Te La O O La Te La O O La Te La O O La Te La O O La Te La O O La Te La O O La Te La O O La Te La O O La Te La O O La Te La O O La Te La O O La Te La O O La Te La O", "substrate_atoms": 66, "positions_from_the_learned_potential_A": [[0.01, 0.44, 7.56], [2.08, 1.59, 6.92], [2.08, 2.96, 9.01], [0.01, 4.42, 9.18], [0.0, 0.05, 11.25], [2.08, 1.51, 11.15], [2.07, 2.93, 13.26], [0.0, 4.4, 13.26], [0.0, 0.0, 15.33], [2.07, 1.47, 15.33], [2.07, 2.93, 17.4], [0.0, 4.4, 17.4], [0.0, 0.0, 19.48], [2.07, 1.47, 19.48], [2.07, 2.93, 21.55], [0.0, 4.4, 21.55], [0.01, 17.41, 23.73], [2.09, 1.25, 23.46], [2.48, 2.92, 25.23], [0.38, 4.33, 25.17], [0.47, 0.75, 27.62], [2.55, 2.2, 27.6], [0.01, 6.3, 7.56], [2.08, 7.45, 6.92], [2.08, 8.83, 9.01], [0.01, 10.28, 9.18], [0.0, 5.91, 11.25], [2.08, 7.37, 11.15], [2.07, 8.79, 13.26], [0.0, 10.26, 13.26], [0.0, 5.86, 15.33], [2.07, 7.33, 15.33], [2.07, 8.79, 17.4], [0.0, 10.26, 17.4], [0.0, 5.86, 19.48], [2.07, 7.33, 19.48], [2.07, 8.79, 21.55], [0.0, 10.26, 21.55], [4.11, 6.06, 23.41], [2.06, 7.42, 23.64], [2.08, 8.62, 25.88], [4.13, 10.1, 25.72], [0.55, 5.4, 27.32], [2.58, 6.92, 27.72], [0.01, 12.17, 7.56], [2.08, 13.31, 6.92], [2.08, 14.69, 9.01], [0.01, 16.14, 9.18], [0.0, 11.77, 11.25], [2.08, 13.23, 11.15], [2.07, 14.66, 13.26], [0.0, 16.12, 13.26], [0.0, 11.72, 15.33], [2.07, 13.19, 15.33], [2.07, 14.66, 17.4], [0.0, 16.12, 17.4], [0.0, 11.72, 19.48], [2.07, 13.19, 19.48], [2.07, 14.66, 21.55], [0.0, 16.12, 21.55], [0.05, 11.7, 23.69], [2.12, 13.25, 23.73], [1.95, 14.71, 25.83], [4.08, 16.32, 26.05], [3.31, 11.54, 27.63], [1.28, 13.03, 27.63], [0.87, 13.77, 49.08], [0.86, 11.52, 48.39], [0.86, 17.56, 48.41], [2.93, 14.63, 48.4], [2.94, 12.42, 47.65], [0.87, 11.11, 46.12], [2.94, 0.02, 45.49], [0.87, 14.79, 45.44], [2.94, 11.95, 45.3], [0.87, 0.91, 44.66], [2.94, 17.14, 43.16], [2.94, 14.89, 42.47], [0.87, 12.05, 42.41], [0.87, 0.41, 42.35], [0.87, 15.75, 41.66], [2.94, 14.38, 40.14], [2.94, 12.13, 39.45], [2.94, 0.49, 39.39], [0.87, 15.24, 39.33], [0.87, 12.99, 38.64], [2.94, 11.62, 37.13], [0.87, 0.57, 36.43], [2.94, 15.32, 36.37], [0.87, 12.47, 36.32], [0.87, 10.23, 35.63], [0.88, 0.11, 34.14], [0.91, 15.44, 33.49], [2.96, 12.56, 33.46], [2.95, 0.97, 33.31], [2.99, 16.28, 32.69], [0.97, 15.05, 31.18], [1.02, 12.75, 30.54], [3.05, 9.94, 30.19], [3.03, 15.79, 30.38], [3.1, 13.59, 30.08], [2.94, 4.97, 49.08], [2.94, 2.73, 48.39], [2.93, 8.77, 48.41], [0.86, 5.83, 48.4], [0.87, 3.62, 47.65], [2.94, 2.32, 46.12], [0.87, 8.82, 45.49], [2.94, 6.0, 45.44], [0.86, 3.16, 45.3], [2.94, 9.7, 44.66], [0.87, 8.35, 43.16], [0.87, 6.1, 42.47], [2.94, 3.26, 42.41], [2.94, 9.21, 42.35], [2.94, 6.96, 41.66], [0.87, 5.59, 40.14], [0.87, 3.34, 39.45], [0.87, 9.29, 39.39], [2.94, 6.44, 39.33], [2.94, 4.2, 38.64], [0.87, 2.83, 37.13], [2.94, 9.37, 36.43], [0.87, 6.53, 36.37], [2.94, 3.68, 36.32], [2.94, 1.43, 35.63], [2.92, 8.87, 34.08], [2.89, 6.63, 33.34], [0.84, 3.8, 33.28], [0.85, 9.76, 33.3], [0.82, 7.53, 32.54], [2.84, 6.15, 31.02], [2.77, 3.91, 30.21], [0.8, 1.0, 30.52], [0.77, 7.11, 30.21], [0.69, 4.76, 29.5]], "relaxed_positions_A": [[0.01, 0.44, 7.56], [2.08, 1.59, 6.92], [2.08, 2.96, 9.01], [0.01, 4.42, 9.18], [0.0, 0.05, 11.25], [2.08, 1.51, 11.15], [2.07, 2.93, 13.26], [0.0, 4.4, 13.26], [0.0, 0.0, 15.33], [2.07, 1.47, 15.33], [2.07, 2.93, 17.4], [0.0, 4.4, 17.4], [0.0, 0.0, 19.48], [2.07, 1.47, 19.48], [2.07, 2.93, 21.55], [0.0, 4.4, 21.55], [0.01, 17.39, 23.75], [2.09, 1.23, 23.45], [2.48, 2.91, 25.22], [0.39, 4.31, 25.17], [0.45, 0.76, 27.68], [2.53, 2.21, 27.6], [0.01, 6.3, 7.56], [2.08, 7.45, 6.92], [2.08, 8.83, 9.01], [0.01, 10.28, 9.18], [0.0, 5.91, 11.25], [2.08, 7.37, 11.15], [2.07, 8.79, 13.26], [0.0, 10.26, 13.26], [0.0, 5.86, 15.33], [2.07, 7.33, 15.33], [2.07, 8.79, 17.4], [0.0, 10.26, 17.4], [0.0, 5.86, 19.48], [2.07, 7.33, 19.48], [2.07, 8.79, 21.55], [0.0, 10.26, 21.55], [4.12, 6.06, 23.42], [2.06, 7.42, 23.63], [2.07, 8.61, 25.88], [4.12, 10.07, 25.72], [0.55, 5.39, 27.33], [2.59, 6.91, 27.72], [0.01, 12.17, 7.56], [2.08, 13.31, 6.92], [2.08, 14.69, 9.01], [0.01, 16.14, 9.18], [0.0, 11.77, 11.25], [2.08, 13.23, 11.15], [2.07, 14.66, 13.26], [0.0, 16.12, 13.26], [0.0, 11.72, 15.33], [2.07, 13.19, 15.33], [2.07, 14.66, 17.4], [0.0, 16.12, 17.4], [0.0, 11.72, 19.48], [2.07, 13.19, 19.48], [2.07, 14.66, 21.55], [0.0, 16.12, 21.55], [0.06, 11.69, 23.71], [2.12, 13.25, 23.72], [1.98, 14.7, 25.85], [4.1, 16.3, 26.08], [3.28, 11.49, 27.68], [1.25, 12.97, 27.57], [0.86, 13.85, 49.14], [0.86, 11.6, 48.44], [0.85, 17.64, 48.46], [2.92, 14.71, 48.45], [2.93, 12.5, 47.71], [0.86, 11.19, 46.18], [2.93, 0.1, 45.55], [0.86, 14.87, 45.49], [2.93, 12.03, 45.36], [0.86, 0.99, 44.71], [2.93, 17.22, 43.22], [2.93, 14.97, 42.52], [0.86, 12.13, 42.46], [0.86, 0.49, 42.41], [0.86, 15.83, 41.71], [2.93, 14.46, 40.2], [2.93, 12.21, 39.5], [2.93, 0.58, 39.44], [0.86, 15.32, 39.39], [0.86, 13.07, 38.7], [2.93, 11.7, 37.18], [0.86, 0.65, 36.48], [2.93, 15.4, 36.43], [0.86, 12.55, 36.37], [0.86, 10.31, 35.68], [0.88, 0.14, 34.19], [0.91, 15.46, 33.53], [2.96, 12.6, 33.49], [2.95, 1.0, 33.36], [2.98, 16.31, 32.74], [0.96, 15.03, 31.22], [1.02, 12.76, 30.5], [3.04, 9.95, 30.24], [3.02, 15.81, 30.44], [3.1, 13.61, 30.0], [2.93, 5.05, 49.14], [2.93, 2.81, 48.44], [2.92, 8.85, 48.46], [0.85, 5.91, 48.45], [0.86, 3.7, 47.71], [2.93, 2.4, 46.18], [0.86, 8.9, 45.55], [2.93, 6.08, 45.49], [0.86, 3.24, 45.36], [2.93, 9.79, 44.71], [0.86, 8.43, 43.22], [0.86, 6.18, 42.52], [2.93, 3.34, 42.46], [2.93, 9.29, 42.41], [2.93, 7.04, 41.71], [0.86, 5.67, 40.2], [0.86, 3.42, 39.5], [0.86, 9.37, 39.44], [2.93, 6.52, 39.39], [2.93, 4.28, 38.7], [0.86, 2.91, 37.18], [2.93, 9.45, 36.48], [0.86, 6.61, 36.43], [2.93, 3.76, 36.37], [2.93, 1.51, 35.68], [2.91, 8.92, 34.12], [2.88, 6.66, 33.36], [0.84, 3.84, 33.3], [0.84, 9.81, 33.35], [0.81, 7.56, 32.56], [2.83, 6.16, 31.04], [2.76, 3.92, 30.22], [0.8, 1.0, 30.55], [0.76, 7.11, 30.24], [0.68, 4.76, 29.49]], "largest_force_eV_per_A": 0.072}, "run_times": ["structure search with the learned potential PET-MAD and D3 (136 atoms): 251 s on 16 vCPUs (AMD EPYC).", "r²SCAN+rVV10 potentials and edges of a bulk crystal in our DFT code, 2 runs (2 to 5 atoms): 6 to 13 s each on 16 vCPUs (AMD EPYC, Intel Xeon).", "HSE06 band edges of a bulk crystal in our DFT code, 2 runs (2 to 5 atoms): 7 to 17 s each on 16 vCPUs (Intel Xeon).", "r²SCAN+rVV10 relaxation of a slab in our DFT code, 3 runs (66 to 136 atoms): 82 to 464 s each on 16 vCPUs (Intel Xeon).", "r²SCAN+rVV10 single point of a slab in our DFT code, 3 runs (66 to 136 atoms): 84 to 347 s each on 16 vCPUs (AMD EPYC, Intel Xeon)."]}